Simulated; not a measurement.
{"series": "Planar faults in rock-salt HfN", "what_changes": "the fault or slip", "about": "These values are gathered from the members' own records, and the series may have further members that aren't given here. A pair of members is compared in the methods that have both. The methods disagree on it if two put it in opposite orders, each by more than any stated margin, and it's otherwise too close to tell if one is within that margin. Signs are counted likewise. A percentage is null where the mean size is within the margin. Agreement between methods doesn't show that they're right.", "quantities": [{"quantity": "the fault's energy, in mJ/m²", "methods_and_checks": ["r²SCAN relaxed a member in the DFT code, with plane waves and PAW, and any other functional is a single point on that structure, scaled to its own volume but for HSE06 and TASK. Boundaries of this sort haven't been checked against measurements."], "members": [{"member": "coherent twin boundary through the anions on (1 1 1)", "r2SCAN": 998.0, "PBEsol": 1056.0, "RPBE": 931.0, "LDA": 1091.0}, {"member": "coherent twin boundary through the cations on (1 1 1)", "r2SCAN": -98.4, "PBEsol": 23.5, "RPBE": -23.4, "LDA": 51.8}], "agreement": {"margin": 2.0, "all methods": {"on_each_member's_sign": {"agree": 1, "disagree": 1}, "on_each_pair's_order": {"agree": 1, "disagree": 0}}, "PBEsol against r2SCAN": {"on_each_member's_sign": {"agree": 1, "disagree": 1}, "on_each_pair's_order": {"agree": 1, "disagree": 0}, "mean_difference": 90.0, "mean_absolute_difference_as_percent_of_the_mean_size": 16.4, "mean_absolute_difference_in_changes_between_members_as_percent_of_their_mean_size": 5.8}, "RPBE against r2SCAN": {"on_each_member's_sign": {"agree": 2, "disagree": 0}, "on_each_pair's_order": {"agree": 1, "disagree": 0}, "mean_difference": 4.0, "mean_absolute_difference_as_percent_of_the_mean_size": 13.0, "mean_absolute_difference_in_changes_between_members_as_percent_of_their_mean_size": 13.0}, "LDA against r2SCAN": {"on_each_member's_sign": {"agree": 1, "disagree": 1}, "on_each_pair's_order": {"agree": 1, "disagree": 0}, "mean_difference": 122.0, "mean_absolute_difference_as_percent_of_the_mean_size": 22.2, "mean_absolute_difference_in_changes_between_members_as_percent_of_their_mean_size": 5.2}}}]}